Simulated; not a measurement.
{"formula": "Ba2SrGe12O27", "space_group": "C2", "property": "band gap", "method": {"name": "HSE06, without phonons or spin–orbit coupling, but for the values that name the coupling", "program": "dft", "known_error": "In our tests on crystals other than halides to which it gave 4 to 6 eV, HSE06 missed 14 measured band gaps by 0.4 eV on average, nearly always too narrow, and 28 edges of absorption by as much, either way."}, "values": {"band_gap_eV": 5.2, "gap_type": "direct", "valence_top_at": "Γ", "conduction_bottom_at": "Γ", "least_direct_gap_eV": 5.2, "band_gap_with_spin_orbit_eV": 5.2}, "structure": {"cell": {"a": 20.029, "b": 11.56, "c": 4.76, "beta": 90.48}, "sites": [["Ba", "4c", 0.1659, 0.0004, 0.0027], ["Sr", "2a", 0, 0.4938, 0], ["Ge", "2a", 0, 0.1676, 0], ["Ge", "2b", 0, 0.986, 0.5], ["Ge", "4c", 0.074, 0.7499, 0.4021], ["Ge", "4c", 0.0887, 0.2578, 0.5], ["Ge", "4c", 0.1653, 0.6641, 0.8969], ["Ge", "4c", 0.1682, 0.4842, 0.405], ["Ge", "4c", 0.2445, 0.259, 0.5908], ["O", "2b", 0, 0.6782, 0.5], ["O", "4c", 0.0314, 0.2904, 0.7659], ["O", "4c", 0.0446, 0.0599, 0.763], ["O", "4c", 0.0544, 0.8947, 0.3034], ["O", "4c", 0.0759, 0.1541, 0.2363], ["O", "4c", 0.0885, 0.6576, 0.1189], ["O", "4c", 0.1048, 0.3854, 0.2992], ["O", "4c", 0.1241, 0.5515, 0.6735], ["O", "4c", 0.1307, 0.7824, 0.6711], ["O", "4c", 0.1624, 0.2186, 0.6914], ["O", "4c", 0.2006, 0.78, 0.1278], ["O", "4c", 0.2061, 0.5538, 0.1249], ["O", "4c", 0.2414, 0.4069, 0.4985], ["O", "4c", 0.2429, 0.6584, 0.6763]], "relaxed_in": "r²SCAN", "starting_structure": "a guess, made by putting other elements into another crystal's structure, and relaxing or resizing it with learned potentials"}, "ground_state": {"method": "r²SCAN", "program": "dft", "energy_above_hull_meV_per_atom": 1, "band_gap_eV": 4.04, "magnetic_order": "none"}, "notes_on_the_results": {"notes": ["Spin–orbit coupling doesn't change the gap in r²SCAN on this structure, and so is taken not to change HSE06's."]}, "run_times": {"this_property": ["HSE06 single point with band energies (42 atoms, 12 k-points, bands at 5 k-points): 78 s on 16 vCPUs (AMD EPYC).", "r²SCAN+SOC single point with band energies (42 atoms, 16 k-points, with a search for the band edges over many further k-points): 3.9 min on 16 vCPUs (AMD EPYC).", "Together these used 83 vCPU-minutes.", "Of these, the runs added for a study of the band edges with spin–orbit coupling (methods run: r²SCAN+SOC) used 62 vCPU-minutes.", "A calculation may also rest on runs that weren't added for it."]}}